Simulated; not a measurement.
{"formula": "Ca2Sc3S6", "space_group": "C2/m", "property": "Bader charges", "method": {"name": "r²SCAN, with Bader's analysis of the density", "program": "our DFT code", "known_error": "In our tests on over 100 crystals, our DFT code's and VASP's mean charges of an element differed by 0.01 e in the median, and by about 0.3 e at most, in perchlorates, where our DFT code's match a calculation with all the electrons."}, "notes": ["A Bader charge is not an oxidation state: in a salt it's usually smaller, and in an alloy it also counts how the atoms share the space.", "Our own script averages the atoms' charges, and gives any maximum of the density on a bond between two like atoms of a non-metal or metalloid to those atoms.", "Electrons between the atoms, as in an electride, count as an atom's unless the density has a maximum there."], "structure": {"cell": {"a": 6.497, "b": 11.248, "c": 6.809, "beta": 108.51}, "sites": [["Ca", "4g", 0, 0.167, 0], ["Sc", "2c", 0, 0, 0.5], ["Sc", "4h", 0, 0.3346, 0.5], ["S", "4i", 0.256, 0, 0.2739], ["S", "8j", 0.2406, 0.1677, 0.7255]], "relaxed_in": "r²SCAN", "starting_structure": "a guess, made by putting other elements into another crystal's structure, and relaxing or resizing it with learned potentials"}, "values": {"mean_charges_e": {"Ca": 1.49, "Sc": 1.82, "S": -1.41}, "mean_basin_volumes_Å3": {"Ca": 13.1, "Sc": 10.4, "S": 29.7}}, "ground_state": {"method": "r²SCAN", "program": "our DFT code", "energy_above_hull_meV_per_atom": 10, "magnetic_order": "none"}, "run_times": {"this_property": ["Our DFT code, r²SCAN single point with Bader charges (11 atoms, 448 k-points): 13 s on 16 vCPUs (AMD EPYC)."]}}